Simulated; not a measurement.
{"material": "Fm-3m SrS(100) on Cmcm InPO₄(112)", "family": "junctions of semiconductors and insulators", "design": {"substrate": "InPO4", "film": "SrS", "fit": 1}, "method": "One abrupt interface between two stoichiometric slabs in vacuum, at 0 K, with the film strained to the substrate. Indices are on the axes of each space group's standard setting. Each crystal was relaxed beforehand in r²SCAN+rVV10 in VASP. The learned potential PET-MAD ranked its faces and endings, and with D3 chose the arrangement, and but for magnetic metals and some other magnets set the film's thinning and inner displacements and each slab's far face, which DFT holds as they are. r²SCAN+rVV10 in our DFT code (PAW, 480 eV, dipole correction) relaxed up to 6 Å on each side of the interface, and the same atoms of each slab alone, for up to three pairs of endings. The values are those of the pair with the highest work of separation less the cost of its two cuts, which is the potential's less what the bare slabs gain in DFT. Band edges are those of the unstrained bulk crystals in HSE06, plus any spin–orbit shift from r²SCAN in VASP, lined up by the atoms' potentials in each slab's middle, and followed to the interface along any field there.", "check_against_measurements": {"summary": "The valence offsets were compared with published measurements on 103 pairs, whatever face was measured, and the conduction offsets on 40, many of them derived from measured gaps. They were 0.91 and 0.93 eV off (root mean square). Half of the valence offsets were within 0.38 eV, but 19 missed by over 1 eV, and the worst by 3.9 eV. Sorted afterwards, those with a face that is said to be made neutral by a partly filled plane, or with a warning of a field, did no better than predicting no change, and those with a gap of over 6 eV were about 1.2 eV off. The work and the dipole are unchecked. About a fifth of the library was added after this comparison: most of its magnets, ordered alloys and semimetals, every crystal of over 24 atoms, and those with Pr, Nd or a noble gas.", "properties": {"valence offset": {"bar": "missed, with a mean error in a change of 0.92 eV, against a bar of 0.35 and 1.76 for predicting no change", "least_change_taken_as_resolved": "0.95 eV"}, "conduction offset": {"bar": "missed, with a mean error in a change of 0.70 eV, against a bar of 0.35 and 1.42 for predicting no change", "least_change_taken_as_resolved": "0.95 eV"}}}, "known_limit": "Our DFT code often warns that a k-mesh, which is shifted off Γ, lacks the crystal's symmetry. For 107 bulk crystals with that warning, the HSE06 gaps were within 0.1 eV of VASP's. Its effect on the slabs is untested.", "warnings": ["Nothing tests how far the two crystals would react in time, or whether this interface could be grown. Other faces, endings or oxygen contents can give very different values."], "caution": "Some of these results are doubtful; see the notes after them.", "substrate": {"formula": "InPO4", "space_group": "Cmcm", "lattice_lengths_A": [5.329, 7.944, 6.783], "face": "(112)", "cells_in_the_ending": 1, "outer_planes_before_relaxing": "O, O₂ at 1.0 Å, PO at 1.3 Å, In₂ at 1.7 Å", "on_the_relaxed_bare_face": "each element's outermost atom lies at a depth of 0.0 Å for O, 0.9 Å for P and 1.5 Å for In", "hse06_gap_eV": 4.53, "r2scan_rvv10_gap_without_spin_orbit_coupling_eV": 3.34, "spin_orbit_coupling_included": true, "bare_ionisation_energy_eV": 9.23, "bare_electron_affinity_eV": 4.71}, "film": {"formula": "SrS", "space_group": "Fm-3m", "lattice_lengths_A": [6.025, 6.025, 6.025], "face": "(100)", "cells_in_the_ending": 1, "outer_planes_before_relaxing": "SrS, SrS at 3.0 Å", "on_the_relaxed_bare_face": "each element's outermost atom lies at a depth of 0.0 Å for S and 0.0 Å for Sr", "note": "The lattice lengths are the unstrained crystal's, and the bare levels the strained film's.", "hse06_gap_eV": 3.42, "r2scan_rvv10_gap_without_spin_orbit_coupling_eV": 2.86, "spin_orbit_coupling_included": true, "bare_ionisation_energy_eV": 5.07, "bare_electron_affinity_eV": 1.65}, "fit": "6 cells of SrS(100) on 2 of InPO₄(112), with [01-3] along [1-10], in 106.7 Å² and 240 atoms; the film is strained by +0.7% and −2.7% in the plane and +0.6% along its normal", "values": {"valence_offset_eV": 1.95, "conduction_offset_eV": 0.84, "work_of_separation_J_per_m2": 0.66, "shortest_distance_across_A": 2.46, "interface_dipole_eV": -2.22, "alignment": "staggered (type II), with the lower conduction edge in InPO₄ and the higher valence edge in SrS"}, "standard_errors": {}, "definitions": {"valence_offset_eV": "The film's valence edge less the substrate's.", "conduction_offset_eV": "The film's conduction edge less the substrate's.", "work_of_separation_J_per_m2": "The energy to part the interface into two relaxed slabs, with the film still strained.", "shortest_distance_across_A": "The shortest distance between an atom of the substrate and one of the film.", "interface_dipole_eV": "How far joining raises the film's levels against the substrate's, from where a common vacuum level puts them."}, "search": ["the learned potential PET-MAD, with D3's dispersion, relaxed 32 placings, and has a work of separation of 0.69 J/m² for this one", "InPO₄ ends, before relaxing and in one cell of its face, in O, O₂ at 1.0 Å, PO at 1.3 Å, In₂ at 1.7 Å", "SrS ends, before relaxing and in one cell of its face, in SrS, SrS at 3.0 Å"], "other_endings": [], "bonding": "shortest distance across 2.46 Å (Sr–O, the film's atom first); contacts within 1.17 times their covalent radii and 0.7 Å of both atoms' shortest: Sr–O 7.5 per nm² at 2.46–2.96 Å, S–In 2.8 per nm² at 2.57–2.69 Å, Sr–P 1.9 per nm² at 3.10–3.28 Å", "structure": {"cell_A": [[-9.566, 0.0, 0.0], [3.629, -11.152, 0.0], [0.0, 0.0, 50.4]], "symbols": "O O O P O In In O P O O O O O O P O In In O P O O O O O O P O In In O P O O O O O O P O In In O P O O O O O O P O In In O P O O O O O O P O In In O P O O O O O O P O In In O P O O O O O O P O In In O P O O O O O O P O In In O P O O O O O O P O In In O P O O O O O O P O In In O P O O O O O O P O In In O P O O O O O O P O In In O P O O O O O O P O In In O P O O O Sr S Sr S Sr S Sr S Sr S Sr S Sr S Sr S Sr S Sr S Sr S Sr S Sr S Sr S Sr S Sr S Sr S Sr S Sr S Sr S Sr S Sr S Sr S Sr S Sr S Sr S Sr S Sr S Sr S Sr S Sr S Sr S Sr S Sr S Sr S Sr S", "substrate_atoms": 168, "positions_from_the_learned_potential_A": [[-6.9, -5.25, 7.43], [-0.36, -3.31, 7.38], [2.29, -8.83, 7.99], [-6.34, -3.95, 8.12], [-5.23, -0.04, 8.02], [-6.69, -6.96, 8.59], [0.51, -1.77, 8.52], [-7.33, -2.8, 8.29], [2.44, -10.12, 8.86], [-5.81, -4.46, 9.47], [1.06, -10.69, 9.25], [-0.02, -7.28, 9.43], [-6.39, -9.69, 10.13], [2.04, -6.62, 10.53], [-9.09, -1.32, 10.63], [0.55, -7.03, 10.83], [-8.25, -3.62, 10.91], [0.05, -10.41, 11.13], [-6.58, -4.81, 11.34], [-0.06, -5.94, 11.67], [0.61, -2.52, 11.66], [0.53, -8.32, 11.7], [-5.62, -2.96, 12.03], [1.69, -10.99, 12.25], [-8.29, -2.02, 12.92], [-0.97, -10.1, 13.21], [-7.18, -4.73, 13.37], [2.35, -10.53, 13.54], [-6.48, -7.1, 13.56], [-6.6, -2.68, 13.93], [0.0, -8.25, 13.93], [1.7, -9.4, 14.3], [-7.13, -5.97, 14.32], [-6.02, -0.62, 14.49], [0.97, -6.41, 14.65], [-0.12, -3.33, 14.95], [-6.48, -5.53, 15.61], [-7.57, -2.46, 15.9], [-0.58, -8.24, 16.06], [0.53, -2.9, 16.24], [0.12, -10.62, 16.25], [0.0, -6.19, 16.62], [-6.6, -0.61, 16.62], [-0.12, -1.76, 16.99], [-0.53, -9.48, 17.01], [0.58, -4.14, 17.19], [2.78, -9.92, 17.35], [1.7, -6.85, 17.64], [0.12, -9.05, 18.3], [-5.75, -5.97, 18.59], [-7.18, -0.6, 18.75], [-7.22, -6.41, 18.93], [-6.48, -2.98, 18.95], [1.81, -9.7, 19.32], [0.0, -4.13, 19.32], [1.7, -5.28, 19.69], [-7.13, -1.84, 19.7], [2.39, -7.65, 19.88], [-8.6, -2.28, 20.04], [-6.06, -10.36, 20.33], [-6.49, -1.42, 21.0], [0.83, -9.38, 21.23], [-5.27, -4.08, 21.66], [-0.59, -9.88, 21.6], [0.01, -6.39, 21.66], [0.04, -1.89, 21.98], [1.8, -7.46, 21.86], [-6.13, -8.7, 22.27], [-0.58, -5.29, 22.52], [-5.25, -11.02, 22.61], [-6.75, -5.78, 22.87], [-7.95, -2.7, 23.03], [0.09, -4.99, 23.86], [-5.8, -1.86, 24.0], [1.08, -7.64, 23.82], [-7.19, -2.41, 24.31], [2.03, -9.97, 24.2], [1.8, -5.73, 24.81], [-0.41, -10.6, 24.65], [-7.98, -1.41, 25.22], [1.66, -8.63, 24.84], [-7.17, -3.72, 25.19], [0.49, -9.03, 25.78], [-6.82, -7.88, 25.59], [-2.11, -5.25, 7.43], [-5.15, -3.31, 7.38], [-2.49, -8.83, 7.99], [-1.55, -3.95, 8.12], [-0.45, -0.04, 8.02], [-1.91, -6.96, 8.59], [-4.27, -1.77, 8.52], [-2.55, -2.8, 8.29], [-2.34, -10.12, 8.86], [-1.03, -4.46, 9.47], [-3.73, -10.69, 9.25], [-4.81, -7.28, 9.43], [-1.6, -9.69, 10.13], [-2.74, -6.62, 10.53], [-4.3, -1.32, 10.63], [-4.23, -7.03, 10.83], [-3.47, -3.62, 10.91], [-4.73, -10.41, 11.13], [-1.8, -4.81, 11.34], [-4.85, -5.94, 11.67], [-4.17, -2.52, 11.66], [-4.25, -8.32, 11.7], [-0.83, -2.96, 12.03], [-3.09, -10.99, 12.25], [-3.51, -2.02, 12.92], [-5.75, -10.1, 13.21], [-2.39, -4.73, 13.37], [-2.43, -10.53, 13.54], [-1.7, -7.1, 13.56], [-1.81, -2.68, 13.93], [-4.78, -8.25, 13.93], [-3.09, -9.4, 14.3], [-2.35, -5.97, 14.32], [-1.23, -0.62, 14.49], [-3.81, -6.41, 14.65], [-4.9, -3.33, 14.95], [-1.7, -5.53, 15.61], [-2.78, -2.46, 15.9], [-5.36, -8.24, 16.06], [-4.25, -2.9, 16.24], [-4.66, -10.62, 16.25], [-4.78, -6.19, 16.62], [-1.81, -0.61, 16.62], [-4.9, -1.76, 16.99], [-5.32, -9.48, 17.01], [-4.2, -4.14, 17.19], [-2.0, -9.92, 17.35], [-3.09, -6.85, 17.64], [-4.66, -9.05, 18.3], [-0.97, -5.97, 18.59], [-2.39, -0.6, 18.75], [-2.43, -6.41, 18.93], [-1.7, -2.98, 18.95], [-2.97, -9.7, 19.32], [-4.78, -4.13, 19.32], [-3.09, -5.28, 19.69], [-2.35, -1.84, 19.7], [-2.39, -7.65, 19.88], [-3.81, -2.28, 20.04], [-1.27, -10.36, 20.33], [-1.72, -1.4, 21.0], [-3.96, -9.4, 21.17], [-0.62, -4.03, 21.61], [-5.4, -9.82, 21.58], [-4.64, -6.43, 21.71], [-4.8, -2.0, 22.07], [-2.91, -7.57, 21.95], [-1.28, -8.82, 22.43], [-5.26, -5.35, 22.56], [-0.44, -11.12, 22.59], [-2.03, -5.79, 22.95], [-3.11, -2.68, 23.1], [-4.64, -5.11, 23.95], [-1.03, -1.48, 23.86], [-3.82, -8.36, 23.62], [-2.32, -2.22, 24.3], [-2.26, -9.9, 25.02], [-2.84, -5.37, 24.98], [-5.78, -11.02, 24.78], [-3.16, -1.26, 25.23], [-3.34, -8.8, 24.96], [-1.87, -3.43, 25.12], [-4.53, -9.51, 25.67], [-2.81, -7.5, 25.68], [-0.87, -9.98, 42.97], [-1.78, -7.19, 43.02], [2.01, -9.05, 40.02], [-0.88, -9.97, 40.0], [-0.88, -9.98, 36.99], [2.01, -9.05, 36.99], [2.01, -9.05, 33.96], [-0.88, -9.98, 33.96], [-0.88, -10.05, 30.96], [1.97, -9.02, 30.96], [2.03, -8.91, 27.92], [-0.85, -10.14, 28.15], [-2.69, -4.4, 42.97], [-3.6, -1.61, 43.02], [0.2, -3.47, 40.02], [-2.69, -4.4, 40.0], [-2.69, -4.4, 36.99], [0.2, -3.47, 36.99], [0.2, -3.47, 33.96], [-2.69, -4.4, 33.96], [-2.66, -4.43, 30.88], [0.15, -3.47, 30.95], [0.42, -3.13, 26.81], [-2.85, -4.69, 27.53], [-6.48, -2.54, 42.97], [-3.76, -10.91, 43.02], [-3.59, -1.61, 40.02], [-6.48, -2.54, 40.0], [-6.48, -2.54, 36.99], [-3.6, -1.61, 36.99], [-3.6, -1.61, 33.96], [-6.48, -2.54, 33.96], [-6.52, -2.52, 30.91], [-3.52, -1.67, 30.89], [-3.6, -1.7, 27.74], [-6.42, -2.5, 28.07], [-0.71, -0.68, 42.97], [2.01, -9.05, 43.02], [-3.76, -10.9, 40.02], [-0.71, -0.68, 40.0], [-0.71, -0.69, 36.99], [-3.76, -10.91, 36.99], [-3.76, -10.91, 33.96], [-0.71, -0.69, 33.96], [-0.69, -0.69, 30.88], [-3.8, -10.91, 30.98], [-3.7, -10.84, 27.77], [-0.67, -0.48, 27.38], [-4.67, -8.12, 42.97], [-5.58, -5.33, 43.02], [-1.78, -7.19, 40.02], [-4.67, -8.12, 40.0], [-4.67, -8.12, 36.99], [-1.78, -7.19, 36.99], [-1.78, -7.19, 33.96], [-4.67, -8.12, 33.96], [-4.67, -8.12, 31.04], [-1.71, -7.19, 30.96], [-1.84, -7.41, 27.92], [-4.73, -8.03, 28.3], [1.1, -6.26, 42.97], [0.2, -3.47, 43.02], [-5.57, -5.33, 40.02], [1.1, -6.26, 40.0], [1.1, -6.26, 36.99], [-5.58, -5.33, 36.99], [-5.58, -5.33, 33.96], [1.1, -6.26, 33.96], [1.1, -6.2, 30.98], [-5.6, -5.31, 30.98], [-5.68, -5.31, 27.98], [1.02, -5.97, 27.26]], "relaxed_positions_A": [[-6.9, -5.25, 7.43], [-0.36, -3.31, 7.38], [2.29, -8.83, 7.99], [-6.34, -3.95, 8.12], [-5.23, -0.04, 8.02], [-6.69, -6.96, 8.59], [0.51, -1.77, 8.52], [-7.33, -2.8, 8.29], [2.44, -10.12, 8.86], [-5.81, -4.46, 9.47], [1.06, -10.69, 9.25], [-0.02, -7.28, 9.43], [-6.39, -9.69, 10.13], [2.04, -6.62, 10.53], [-9.09, -1.32, 10.63], [0.55, -7.03, 10.83], [-8.25, -3.62, 10.91], [0.05, -10.41, 11.13], [-6.58, -4.81, 11.34], [-0.06, -5.94, 11.67], [0.61, -2.52, 11.66], [0.53, -8.32, 11.7], [-5.62, -2.96, 12.03], [1.69, -10.99, 12.25], [-8.29, -2.02, 12.92], [-0.97, -10.1, 13.21], [-7.18, -4.73, 13.37], [2.35, -10.53, 13.54], [-6.48, -7.1, 13.56], [-6.6, -2.68, 13.93], [0.0, -8.25, 13.93], [1.7, -9.4, 14.3], [-7.13, -5.97, 14.32], [-6.02, -0.62, 14.49], [0.97, -6.41, 14.65], [-0.12, -3.33, 14.95], [-6.48, -5.53, 15.61], [-7.57, -2.46, 15.9], [-0.58, -8.24, 16.06], [0.53, -2.9, 16.24], [0.12, -10.62, 16.25], [0.0, -6.19, 16.62], [-6.6, -0.61, 16.62], [-0.12, -1.76, 16.99], [-0.53, -9.48, 17.01], [0.58, -4.14, 17.19], [2.78, -9.92, 17.35], [1.7, -6.85, 17.64], [0.12, -9.05, 18.3], [-5.75, -5.97, 18.59], [-7.18, -0.6, 18.75], [-7.22, -6.41, 18.93], [-6.48, -2.98, 18.95], [1.81, -9.7, 19.32], [0.0, -4.13, 19.32], [1.7, -5.28, 19.69], [-7.13, -1.84, 19.7], [2.39, -7.65, 19.88], [-8.6, -2.28, 20.04], [-6.06, -10.36, 20.33], [-6.48, -1.4, 21.0], [0.83, -9.4, 21.23], [-5.29, -4.08, 21.63], [-0.61, -9.88, 21.6], [-0.0, -6.39, 21.61], [0.03, -1.9, 21.98], [1.78, -7.48, 21.86], [-6.15, -8.71, 22.27], [-0.59, -5.3, 22.48], [-5.26, -11.03, 22.61], [-6.77, -5.78, 22.85], [-7.96, -2.73, 23.01], [0.09, -5.01, 23.81], [-5.81, -1.92, 24.01], [1.02, -7.65, 23.79], [-7.22, -2.44, 24.3], [2.01, -9.98, 24.2], [1.78, -5.75, 24.81], [-0.42, -10.63, 24.76], [-8.0, -1.44, 25.21], [1.65, -8.62, 24.82], [-7.19, -3.75, 25.16], [0.5, -8.98, 25.78], [-6.81, -7.85, 25.51], [-2.11, -5.25, 7.43], [-5.15, -3.31, 7.38], [-2.49, -8.83, 7.99], [-1.55, -3.95, 8.12], [-0.45, -0.04, 8.02], [-1.91, -6.96, 8.59], [-4.27, -1.77, 8.52], [-2.55, -2.8, 8.29], [-2.34, -10.12, 8.86], [-1.03, -4.46, 9.47], [-3.73, -10.69, 9.25], [-4.81, -7.28, 9.43], [-1.6, -9.69, 10.13], [-2.74, -6.62, 10.53], [-4.3, -1.32, 10.63], [-4.23, -7.03, 10.83], [-3.47, -3.62, 10.91], [-4.73, -10.41, 11.13], [-1.8, -4.81, 11.34], [-4.85, -5.94, 11.67], [-4.17, -2.52, 11.66], [-4.25, -8.32, 11.7], [-0.83, -2.96, 12.03], [-3.09, -10.99, 12.25], [-3.51, -2.02, 12.92], [-5.75, -10.1, 13.21], [-2.39, -4.73, 13.37], [-2.43, -10.53, 13.54], [-1.7, -7.1, 13.56], [-1.81, -2.68, 13.93], [-4.78, -8.25, 13.93], [-3.09, -9.4, 14.3], [-2.35, -5.97, 14.32], [-1.23, -0.62, 14.49], [-3.81, -6.41, 14.65], [-4.9, -3.33, 14.95], [-1.7, -5.53, 15.61], [-2.78, -2.46, 15.9], [-5.36, -8.24, 16.06], [-4.25, -2.9, 16.24], [-4.66, -10.62, 16.25], [-4.78, -6.19, 16.62], [-1.81, -0.61, 16.62], [-4.9, -1.76, 16.99], [-5.32, -9.48, 17.01], [-4.2, -4.14, 17.19], [-2.0, -9.92, 17.35], [-3.09, -6.85, 17.64], [-4.66, -9.05, 18.3], [-0.97, -5.97, 18.59], [-2.39, -0.6, 18.75], [-2.43, -6.41, 18.93], [-1.7, -2.98, 18.95], [-2.97, -9.7, 19.32], [-4.78, -4.13, 19.32], [-3.09, -5.28, 19.69], [-2.35, -1.84, 19.7], [-2.39, -7.65, 19.88], [-3.81, -2.28, 20.04], [-1.27, -10.36, 20.33], [-1.71, -1.39, 20.99], [-3.96, -9.4, 21.17], [-0.63, -4.03, 21.57], [-5.4, -9.83, 21.6], [-4.67, -6.43, 21.66], [-4.83, -1.99, 22.1], [-2.94, -7.55, 21.94], [-1.3, -8.79, 22.39], [-5.28, -5.36, 22.53], [-0.48, -11.1, 22.61], [-2.05, -5.77, 22.91], [-3.13, -2.7, 23.07], [-4.65, -5.13, 23.92], [-1.06, -1.49, 23.83], [-3.87, -8.36, 23.59], [-2.34, -2.24, 24.27], [-2.29, -9.94, 24.92], [-2.84, -5.38, 24.97], [-5.81, -11.05, 24.81], [-3.17, -1.3, 25.22], [-3.36, -8.83, 24.92], [-1.88, -3.45, 25.08], [-4.53, -9.56, 25.64], [-2.79, -7.54, 25.62], [-0.85, -10.01, 42.9], [-1.76, -7.22, 42.95], [2.03, -9.08, 39.95], [-0.86, -10.01, 39.94], [-0.86, -10.02, 36.92], [2.03, -9.09, 36.92], [2.03, -9.09, 33.89], [-0.86, -10.02, 33.89], [-0.87, -10.09, 30.88], [1.99, -9.05, 30.87], [2.06, -8.93, 27.88], [-0.84, -10.23, 28.0], [-2.67, -4.44, 42.9], [-3.58, -1.65, 42.95], [0.22, -3.51, 39.95], [-2.67, -4.44, 39.94], [-2.67, -4.44, 36.92], [0.22, -3.51, 36.92], [0.22, -3.51, 33.89], [-2.67, -4.44, 33.89], [-2.65, -4.47, 30.86], [0.17, -3.5, 30.81], [0.46, -3.17, 26.88], [-2.85, -4.75, 27.46], [-6.46, -2.58, 42.9], [-3.74, -10.94, 42.95], [-3.57, -1.65, 39.95], [-6.46, -2.58, 39.94], [-6.46, -2.58, 36.92], [-3.58, -1.65, 36.92], [-3.58, -1.65, 33.89], [-6.46, -2.58, 33.89], [-6.5, -2.56, 30.86], [-3.5, -1.71, 30.82], [-3.58, -1.79, 27.73], [-6.39, -2.54, 28.01], [-0.69, -0.72, 42.9], [2.03, -9.08, 42.95], [-3.74, -10.94, 39.95], [-0.69, -0.72, 39.94], [-0.69, -0.72, 36.92], [-3.74, -10.94, 36.92], [-3.74, -10.94, 33.89], [-0.69, -0.72, 33.89], [-0.67, -0.72, 30.83], [-3.77, -10.95, 30.89], [-3.68, -10.89, 27.71], [-0.67, -0.5, 27.31], [-4.65, -8.16, 42.9], [-5.56, -5.37, 42.95], [-1.76, -7.22, 39.95], [-4.65, -8.15, 39.94], [-4.65, -8.16, 36.92], [-1.76, -7.23, 36.92], [-1.76, -7.23, 33.89], [-4.65, -8.16, 33.89], [-4.65, -8.16, 30.98], [-1.69, -7.23, 30.87], [-1.79, -7.45, 27.86], [-4.69, -8.08, 28.23], [1.12, -6.3, 42.9], [0.22, -3.51, 42.95], [-5.55, -5.37, 39.95], [1.12, -6.29, 39.94], [1.12, -6.3, 36.92], [-5.56, -5.37, 36.92], [-5.56, -5.37, 33.89], [1.12, -6.3, 33.89], [1.11, -6.24, 30.93], [-5.58, -5.35, 30.9], [-5.65, -5.37, 27.94], [1.02, -6.0, 27.25]], "largest_force_eV_per_A": 0.047}, "notes_on_the_results": {"warnings": ["The joined cell has rearranged, moving an atom of O in InPO₄ by 1.3 Å, and another search could end elsewhere.", "Alone, the slab of InPO₄ has rearranged, moving an atom of O by 1.8 Å. Its bare levels are that slab's, and the work is measured against it."]}, "run_times": ["structure search with the learned potential PET-MAD and D3 (240 atoms): 1,196 s on 16 vCPUs (AMD EPYC).", "r²SCAN+rVV10 potentials and edges of a bulk crystal in our DFT code, 2 runs (2 to 12 atoms): 4 to 8 s each on 16 vCPUs (AMD EPYC).", "HSE06 band edges of a bulk crystal in our DFT code, 2 runs (2 to 12 atoms): 4 to 18 s each on 16 vCPUs (AMD EPYC).", "r²SCAN+rVV10 relaxation of a slab in our DFT code, 3 runs (72 to 240 atoms): 50 to 1,821 s each on 16 vCPUs (AMD EPYC, Intel Xeon).", "r²SCAN+rVV10 single point of a slab in our DFT code, 3 runs (72 to 240 atoms): 57 to 375 s each on 16 vCPUs (AMD EPYC)."]}